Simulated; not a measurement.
{"material": "Cmcm NbB(010) on R-3m RbLuS₂(0001)", "family": "metals on semiconductors and insulators", "design": {"substrate": "RbLuS2", "film": "NbB", "fit": 1}, "method": "One abrupt interface between two stoichiometric slabs in vacuum, at 0 K, with the film strained to the substrate. Indices are on the axes of each space group's standard setting. Each crystal was relaxed beforehand in r²SCAN+rVV10 in VASP. The learned potential PET-MAD ranked its faces and endings, and with D3 chose the arrangement, and but for magnetic metals and some other magnets set the film's thinning and inner displacements and each slab's far face, which DFT holds as they are. r²SCAN+rVV10 in our DFT code (PAW, 480 eV, dipole correction) relaxed up to 6 Å on each side of the interface, and the same atoms of each slab alone, for up to three pairs of endings. The values are those of the pair with the highest work of separation less the cost of its two cuts, which is the potential's less what the bare slabs gain in DFT. Band edges are those of the unstrained bulk crystals in HSE06, plus any spin–orbit shift from r²SCAN in VASP, lined up by the atoms' potentials in each slab's middle, and followed to the interface along any field there.", "check_against_measurements": {"summary": "The barriers were compared with published measurements on 249 pairs, whatever face was measured and with a pair's two barriers related by its measured gap, and were 0.45 eV off for electrons and 0.53 for holes (root mean square), with the largest misses on wide gaps. Their differences between two substrates under one metal beat predicting none, though for electrons only narrowly without the gaps of over 5 eV, but those between two metals on one substrate didn't: they were 0.44 eV off against 0.38, though 70% of those measured at 0.2 eV or more had the right sign. The works were compared with those of 62 pairs, mostly from liquid drops on ceramics or glass and then raised by 28% (the median by which the solid metals' calculated surface energies exceed their liquids' measured surface tensions), and were 0.76 J/m² too high on average, most of all on nitrides, SiC and diamond, and their differences were worse than predicting none (1.04 against 0.54 J/m²). The dipole is unchecked. Where two metals' barriers were calculated to differ by 0.65 eV or more, the measured difference was typically a third of that, so a ranking of metals is the calculation's, and may not hold in real contacts. The 25 electron barriers that were calculated at 0.6 eV or less, with 1.5 eV or more for holes, were 0.5 eV too low on average. About a fifth of the library was added after this comparison: most of its magnets, ordered alloys and semimetals, every crystal of over 24 atoms, and those with Pr, Nd or a noble gas. Eleven electron barriers with those metals, seven of them Cr's, were then 0.77 eV off, or 0.43 without Cr on BN, which was 2.2 eV too low. Three more were stopped unfinished.", "properties": {"electron barrier": {"bar": "missed, with an error in a change of substrate of 0.63 eV, against a bar of 0.40 and 1.31 for predicting no change", "least_change_taken_as_resolved": "0.65 eV"}, "hole barrier": {"bar": "missed, with an error in a change of substrate of 0.80 eV, against a bar of 0.40 and 1.71 for predicting no change", "least_change_taken_as_resolved": "0.8 eV"}}, "failed": {"a barrier's change between two metals on one substrate": "an error of 0.44 eV, against a bar of 0.40 and 0.38 for predicting no change", "work of separation": "an error in a change of 1.04 J/m², against a bar of 0.45 and 0.54 for predicting no change"}}, "known_limit": "Against measurements of liquid metals on crystals with a gap, this method's works of separation did worse than predicting no change. They are those of ideal, clean faces, and can be many times the measured ones, above all on diamond, SiC and nitrides. Where our DFT code holds a lanthanide's 4f shell in the core, it uses pslibrary's PAW files with an added f projector. That projector was set by agreement with VASP, so a repeat in VASP isn't wholly independent.", "warnings": ["The 4f electrons of Lu are held in the core, as for a trivalent atom, by pslibrary's PAW files with an added f projector that was set by agreement with VASP.", "Nothing tests how far the two crystals would react in time, or whether this interface could be grown. Other faces, endings or oxygen contents can give very different values."], "caution": "Some of these results are doubtful; see the notes after them.", "substrate": {"formula": "RbLuS2", "space_group": "R-3m", "lattice_lengths_A": [3.949, 3.949, 22.801], "face": "(0001)", "cells_in_the_ending": 2, "outer_planes_before_relaxing": "Rb, S₂ at 2.4 Å", "on_the_relaxed_bare_face": "each element's outermost atom lies at a depth of 0.0 Å for Rb, 2.0 Å for S and 3.5 Å for Lu", "hse06_gap_eV": 3.23, "r2scan_rvv10_gap_without_spin_orbit_coupling_eV": 2.69, "spin_orbit_coupling_included": true, "bare_ionisation_energy_eV": 1.86, "bare_electron_affinity_eV": -1.38}, "film": {"formula": "NbB", "space_group": "Cmcm", "lattice_lengths_A": [3.292, 8.725, 3.164], "face": "(010)", "cells_in_the_ending": 1, "outer_planes_before_relaxing": "Nb, B at 0.8 Å, B at 1.8 Å, Nb at 2.5 Å", "on_the_relaxed_bare_face": "each element's outermost atom lies at a depth of 0.0 Å for Nb and 0.7 Å for B", "note": "The lattice lengths are the unstrained crystal's, and the bare levels the strained film's.", "bare_work_function_eV": 3.95}, "fit": "10 cells of NbB(010) on 8 of RbLuS₂(0001), with [100] along [1-100], in 108.0 Å² and 216 atoms; the film is strained by +3.9% and −0.2% in the plane and −0.7% along its normal", "values": {"electron_barrier_eV": 2.98, "hole_barrier_eV": 0.25, "work_of_separation_J_per_m2": 0.25, "shortest_distance_across_A": 4.02, "interface_dipole_eV": 2.35}, "standard_errors": {"electron_barrier_eV": 0.2, "hole_barrier_eV": 0.2, "interface_dipole_eV": 0.2}, "definitions": {"electron_barrier_eV": "The substrate's conduction edge less the Fermi level.", "hole_barrier_eV": "The Fermi level less the substrate's valence edge.", "work_of_separation_J_per_m2": "The energy to part the interface into two relaxed slabs, with the film still strained.", "shortest_distance_across_A": "The shortest distance between an atom of the substrate and one of the film.", "interface_dipole_eV": "How far joining raises the film's levels against the substrate's, from where a common vacuum level puts them.", "standard_errors": "Rough allowances for tied endings, a field in a slab, charge in r²SCAN's bands or a semimetal's gap on the k-mesh. They aren't statistical, and leave out the method's own error."}, "search": ["the learned potential PET-MAD, with D3's dispersion, relaxed 32 placings, and has a work of separation of 0.33 J/m² for this one", "RbLuS₂(0001) is made neutral by a partly filled outer plane, and ends, before relaxing and in 2 cells of its face, in Rb, S₂ at 2.4 Å", "NbB ends, before relaxing and in one cell of its face, in Nb, B at 0.8 Å, B at 1.8 Å, Nb at 2.5 Å"], "other_endings": [], "bonding": "shortest distance across 4.02 Å (Nb–Rb, the film's atom first); contacts within 1.17 times their covalent radii and 0.7 Å of both atoms' shortest: Nb–Rb 9.3 per nm² at 4.02–4.47 Å", "structure": {"cell_A": [[-5.923, -3.42, 0.0], [7.897, -13.678, 0.0], [0.0, 0.0, 50.4]], "symbols": "Rb S S Lu Lu S S Rb Rb S S Lu Lu S S Rb Rb S S Lu Lu S S Rb Rb S S Lu Lu S S Rb Rb S S Lu Lu S S Rb Rb S S Lu Lu S S Rb Rb S S Lu Lu S S Rb Rb S S Lu Lu S S Rb Rb S S Lu Lu S S Rb Rb S S Lu Lu S S Rb Rb S S Lu Lu S S Rb Rb S S Lu Lu S S Rb Nb B B Nb Nb B B Nb Nb B B Nb Nb B B Nb Nb B B Nb Nb B B Nb Nb B B Nb Nb B B Nb Nb B B Nb Nb B B Nb Nb B B Nb Nb B B Nb Nb B B Nb Nb B B Nb Nb B B Nb Nb B B Nb Nb B B Nb Nb B B Nb Nb B B Nb Nb B B Nb Nb B B Nb Nb B B Nb Nb B B Nb Nb B B Nb Nb B B Nb Nb B B Nb Nb B B Nb Nb B B Nb Nb B B Nb Nb B B Nb", "substrate_atoms": 96, "positions_from_the_learned_potential_A": [[1.95, -10.27, 6.76], [-0.01, -11.4, 8.83], [1.97, -7.98, 8.83], [3.96, -9.11, 10.27], [-0.02, -9.13, 10.29], [1.98, -10.25, 11.74], [3.94, -6.84, 11.74], [1.97, -7.98, 14.05], [-0.0, -11.4, 14.05], [0.0, -9.12, 16.41], [3.95, -9.12, 16.41], [-1.97, -10.26, 17.85], [1.97, -10.26, 17.85], [1.97, -7.98, 19.3], [-0.0, -11.4, 19.3], [3.95, -9.12, 21.65], [-0.0, -9.12, 21.65], [1.96, -10.26, 23.92], [-1.97, -10.25, 23.92], [-0.02, -11.41, 25.43], [1.98, -7.97, 25.4], [3.94, -9.12, 26.82], [0.0, -9.12, 26.83], [2.01, -10.28, 28.98], [-0.02, -6.85, 6.76], [-1.98, -7.98, 8.83], [-0.0, -4.56, 8.83], [1.98, -5.69, 10.27], [-2.0, -5.71, 10.29], [0.0, -6.84, 11.74], [1.96, -3.42, 11.74], [-0.0, -4.56, 14.05], [-1.97, -7.98, 14.05], [-1.97, -5.7, 16.41], [1.97, -5.7, 16.41], [-3.95, -6.84, 17.85], [-0.0, -6.84, 17.85], [-0.0, -4.56, 19.3], [-1.97, -7.98, 19.3], [1.97, -5.7, 21.65], [-1.97, -5.7, 21.65], [-0.01, -6.84, 23.92], [-3.94, -6.83, 23.92], [-2.0, -7.99, 25.43], [0.0, -4.55, 25.4], [1.97, -5.7, 26.82], [-1.98, -5.69, 26.83], [-0.01, -6.83, 28.95], [-2.0, -3.43, 6.76], [-3.96, -4.56, 8.83], [5.92, -14.82, 8.83], [0.01, -2.28, 10.27], [3.92, -15.97, 10.29], [-1.97, -3.42, 11.74], [7.89, -13.68, 11.74], [-1.97, -1.14, 14.05], [-3.95, -4.56, 14.05], [3.95, -15.96, 16.41], [0.0, -2.28, 16.41], [1.97, -17.1, 17.85], [-1.97, -3.42, 17.85], [-1.97, -1.14, 19.3], [-3.95, -4.56, 19.3], [-0.0, -2.28, 21.65], [3.95, -15.96, 21.65], [-1.99, -3.42, 23.92], [1.98, -17.09, 23.92], [-3.97, -4.57, 25.43], [5.93, -14.81, 25.4], [-0.01, -2.28, 26.82], [3.94, -15.95, 26.83], [-1.98, -3.39, 28.99], [3.93, -13.69, 6.76], [1.96, -14.82, 8.83], [3.95, -11.4, 8.83], [5.93, -12.53, 10.27], [1.95, -12.55, 10.29], [3.95, -13.67, 11.74], [5.91, -10.26, 11.74], [3.95, -11.4, 14.05], [1.97, -14.82, 14.05], [1.97, -12.54, 16.41], [5.92, -12.54, 16.41], [-0.0, -13.68, 17.85], [3.95, -13.68, 17.85], [3.95, -11.4, 19.3], [1.97, -14.82, 19.3], [5.92, -12.54, 21.65], [1.97, -12.54, 21.65], [3.93, -13.69, 23.92], [0.0, -13.68, 23.92], [1.95, -14.83, 25.43], [3.96, -11.39, 25.4], [5.91, -12.54, 26.82], [1.97, -12.54, 26.83], [3.95, -13.67, 28.99], [-2.26, -6.57, 43.64], [2.97, -5.37, 42.94], [2.18, -4.0, 41.96], [-1.47, -7.94, 41.23], [2.18, -4.0, 39.4], [1.49, -6.23, 38.67], [-2.26, -6.57, 37.64], [2.97, -5.37, 36.91], [-2.27, -6.57, 35.09], [2.97, -5.37, 34.34], [2.18, -4.0, 33.36], [1.48, -6.23, 32.68], [0.7, -4.86, 43.64], [0.01, -7.08, 42.94], [-0.78, -5.71, 41.96], [1.49, -6.23, 41.23], [-0.78, -5.71, 39.4], [-1.47, -7.94, 38.67], [0.7, -4.86, 37.64], [0.01, -7.08, 36.91], [0.7, -4.86, 35.09], [0.01, -7.08, 34.35], [-0.78, -5.71, 33.37], [-1.46, -7.93, 32.67], [-0.68, -9.3, 43.64], [4.55, -8.11, 42.94], [3.76, -6.74, 41.96], [0.11, -10.67, 41.23], [3.76, -6.74, 39.4], [3.07, -8.96, 38.67], [-0.68, -9.3, 37.64], [4.55, -8.11, 36.91], [-0.68, -9.3, 35.09], [4.55, -8.11, 34.34], [3.76, -6.74, 33.36], [3.06, -8.96, 32.68], [2.28, -7.59, 43.64], [1.58, -9.82, 42.94], [0.8, -8.45, 41.96], [3.07, -8.96, 41.23], [0.8, -8.45, 39.4], [0.1, -10.67, 38.67], [2.28, -7.59, 37.64], [1.59, -9.82, 36.91], [2.28, -7.6, 35.09], [1.58, -9.82, 34.35], [0.8, -8.45, 33.36], [0.12, -10.67, 32.67], [0.9, -12.04, 43.64], [6.13, -10.84, 42.94], [5.34, -9.47, 41.96], [1.69, -13.41, 41.23], [5.34, -9.47, 39.4], [4.65, -11.7, 38.67], [0.89, -12.04, 37.64], [6.13, -10.84, 36.9], [0.9, -12.04, 35.08], [6.13, -10.84, 34.33], [5.34, -9.48, 33.36], [4.63, -11.7, 32.66], [3.86, -10.33, 43.64], [3.16, -12.55, 42.94], [2.37, -11.18, 41.96], [4.65, -11.7, 41.23], [2.37, -11.18, 39.4], [1.68, -13.41, 38.67], [3.86, -10.33, 37.64], [3.16, -12.55, 36.91], [3.86, -10.33, 35.09], [3.16, -12.55, 34.34], [2.37, -11.18, 33.36], [1.7, -13.39, 32.66], [2.48, -14.77, 43.64], [7.7, -13.58, 42.94], [6.92, -12.21, 41.96], [3.27, -16.14, 41.23], [6.92, -12.21, 39.4], [6.22, -14.43, 38.67], [2.47, -14.77, 37.64], [7.71, -13.58, 36.91], [2.48, -14.78, 35.08], [7.71, -13.58, 34.32], [6.92, -12.21, 33.35], [6.21, -14.44, 32.66], [5.44, -13.06, 43.64], [4.74, -15.29, 42.94], [3.95, -13.92, 41.96], [6.23, -14.43, 41.23], [3.95, -13.92, 39.4], [3.26, -16.14, 38.67], [5.44, -13.07, 37.64], [4.74, -15.29, 36.91], [5.44, -13.07, 35.08], [4.74, -15.29, 34.34], [3.95, -13.92, 33.36], [3.29, -16.14, 32.65], [-3.84, -3.83, 43.64], [1.39, -2.64, 42.94], [0.6, -1.27, 41.96], [-3.05, -5.2, 41.23], [0.6, -1.27, 39.4], [-0.09, -3.49, 38.67], [-3.84, -3.83, 37.64], [1.39, -2.63, 36.91], [-3.84, -3.83, 35.08], [1.39, -2.63, 34.33], [0.6, -1.27, 33.36], [-0.1, -3.5, 32.67], [-0.88, -2.12, 43.64], [-1.57, -4.35, 42.94], [-2.36, -2.98, 41.96], [-0.09, -3.49, 41.23], [-2.36, -2.98, 39.4], [-3.05, -5.2, 38.67], [-0.88, -2.12, 37.64], [-1.57, -4.34, 36.91], [-0.88, -2.12, 35.08], [-1.57, -4.35, 34.35], [-2.36, -2.98, 33.36], [-3.04, -5.2, 32.66]], "relaxed_positions_A": [[1.95, -10.27, 6.76], [-0.01, -11.4, 8.83], [1.97, -7.98, 8.83], [3.96, -9.11, 10.27], [-0.02, -9.13, 10.29], [1.98, -10.25, 11.74], [3.94, -6.84, 11.74], [1.97, -7.98, 14.05], [0.0, -11.4, 14.05], [0.0, -9.12, 16.41], [3.95, -9.12, 16.41], [-1.97, -10.26, 17.85], [1.97, -10.26, 17.85], [1.97, -7.98, 19.3], [0.0, -11.4, 19.3], [3.95, -9.12, 21.65], [0.0, -9.12, 21.65], [1.96, -10.26, 23.99], [-1.97, -10.26, 23.99], [-0.02, -11.41, 25.45], [1.99, -7.97, 25.44], [3.95, -9.12, 26.86], [-0.0, -9.12, 26.86], [1.98, -10.27, 28.98], [-0.02, -6.85, 6.76], [-1.98, -7.98, 8.83], [-0.0, -4.56, 8.83], [1.98, -5.69, 10.27], [-2.0, -5.71, 10.29], [0.0, -6.84, 11.74], [1.96, -3.42, 11.74], [0.0, -4.56, 14.05], [-1.97, -7.98, 14.05], [-1.97, -5.7, 16.41], [1.97, -5.7, 16.41], [-3.95, -6.84, 17.85], [0.0, -6.84, 17.85], [0.0, -4.56, 19.3], [-1.97, -7.98, 19.3], [1.97, -5.7, 21.65], [-1.97, -5.7, 21.65], [-0.01, -6.84, 24.0], [-3.95, -6.84, 23.99], [-1.99, -7.99, 25.46], [0.01, -4.55, 25.43], [1.97, -5.7, 26.86], [-1.98, -5.7, 26.86], [-0.0, -6.83, 28.98], [-2.0, -3.43, 6.76], [-3.96, -4.56, 8.83], [5.92, -14.82, 8.83], [0.01, -2.28, 10.27], [3.92, -15.97, 10.29], [-1.97, -3.42, 11.74], [7.89, -13.68, 11.74], [-1.97, -1.14, 14.05], [-3.95, -4.56, 14.05], [3.95, -15.96, 16.41], [0.0, -2.28, 16.41], [1.97, -17.1, 17.85], [-1.97, -3.42, 17.85], [-1.97, -1.14, 19.3], [-3.95, -4.56, 19.3], [0.0, -2.28, 21.65], [3.95, -15.96, 21.65], [-1.99, -3.43, 23.99], [1.98, -17.1, 23.99], [-3.97, -4.57, 25.45], [5.93, -14.81, 25.43], [-0.0, -2.28, 26.86], [3.94, -15.96, 26.85], [-1.98, -3.41, 28.98], [3.93, -13.69, 6.76], [1.96, -14.82, 8.83], [3.95, -11.4, 8.83], [5.93, -12.53, 10.27], [1.95, -12.55, 10.29], [3.95, -13.67, 11.74], [5.91, -10.26, 11.74], [3.95, -11.4, 14.05], [1.97, -14.82, 14.05], [1.97, -12.54, 16.41], [5.92, -12.54, 16.41], [0.0, -13.68, 17.85], [3.95, -13.68, 17.85], [3.95, -11.4, 19.3], [1.97, -14.82, 19.3], [5.92, -12.54, 21.65], [1.97, -12.54, 21.65], [3.94, -13.68, 23.99], [0.0, -13.68, 23.99], [1.95, -14.83, 25.45], [3.96, -11.39, 25.43], [5.92, -12.54, 26.86], [1.97, -12.54, 26.85], [3.94, -13.68, 28.98], [-2.26, -6.57, 43.69], [2.97, -5.37, 42.99], [2.18, -4.0, 42.01], [-1.47, -7.94, 41.27], [2.18, -4.0, 39.45], [1.49, -6.22, 38.72], [-2.26, -6.57, 37.69], [2.97, -5.37, 36.97], [-2.26, -6.56, 35.11], [2.97, -5.37, 34.35], [2.18, -4.0, 33.39], [1.49, -6.22, 32.66], [0.7, -4.86, 43.69], [0.01, -7.08, 42.99], [-0.78, -5.71, 42.01], [1.49, -6.23, 41.27], [-0.78, -5.71, 39.45], [-1.47, -7.93, 38.72], [0.7, -4.86, 37.69], [0.01, -7.08, 36.97], [0.7, -4.86, 35.11], [0.01, -7.08, 34.35], [-0.78, -5.71, 33.4], [-1.47, -7.93, 32.66], [-0.68, -9.3, 43.69], [4.55, -8.11, 42.99], [3.76, -6.74, 42.01], [0.11, -10.67, 41.27], [3.76, -6.74, 39.45], [3.07, -8.96, 38.72], [-0.68, -9.3, 37.69], [4.55, -8.11, 36.97], [-0.68, -9.3, 35.11], [4.55, -8.11, 34.35], [3.76, -6.74, 33.38], [3.08, -8.96, 32.65], [2.28, -7.59, 43.69], [1.59, -9.82, 42.99], [0.8, -8.45, 42.01], [3.07, -8.96, 41.27], [0.8, -8.45, 39.45], [0.11, -10.67, 38.72], [2.28, -7.59, 37.69], [1.59, -9.82, 36.97], [2.28, -7.59, 35.11], [1.59, -9.82, 34.35], [0.8, -8.45, 33.4], [0.11, -10.68, 32.65], [0.9, -12.04, 43.69], [6.13, -10.84, 42.99], [5.34, -9.47, 42.01], [1.69, -13.41, 41.27], [5.34, -9.47, 39.45], [4.65, -11.7, 38.72], [0.9, -12.04, 37.69], [6.13, -10.84, 36.97], [0.9, -12.04, 35.11], [6.13, -10.84, 34.34], [5.34, -9.47, 33.39], [4.65, -11.69, 32.65], [3.86, -10.33, 43.69], [3.17, -12.55, 42.99], [2.38, -11.18, 42.01], [4.65, -11.7, 41.27], [2.38, -11.18, 39.45], [1.69, -13.41, 38.72], [3.86, -10.33, 37.69], [3.17, -12.55, 36.97], [3.86, -10.33, 35.11], [3.17, -12.55, 34.35], [2.38, -11.18, 33.4], [1.68, -13.4, 32.65], [2.48, -14.77, 43.69], [7.71, -13.58, 42.99], [6.92, -12.21, 42.01], [3.27, -16.14, 41.27], [6.92, -12.21, 39.45], [6.23, -14.43, 38.72], [2.48, -14.77, 37.69], [7.71, -13.58, 36.97], [2.48, -14.77, 35.11], [7.71, -13.58, 34.34], [6.92, -12.21, 33.38], [6.23, -14.44, 32.65], [5.44, -13.06, 43.69], [4.75, -15.29, 42.99], [3.96, -13.92, 42.01], [6.23, -14.43, 41.27], [3.96, -13.92, 39.45], [3.27, -16.14, 38.72], [5.44, -13.06, 37.69], [4.75, -15.29, 36.97], [5.44, -13.07, 35.11], [4.75, -15.29, 34.35], [3.96, -13.92, 33.39], [3.27, -16.15, 32.65], [-3.84, -3.83, 43.69], [1.39, -2.63, 42.99], [0.6, -1.27, 42.01], [-3.05, -5.2, 41.27], [0.6, -1.27, 39.45], [-0.09, -3.49, 38.72], [-3.84, -3.83, 37.69], [1.39, -2.63, 36.97], [-3.84, -3.83, 35.11], [1.39, -2.63, 34.34], [0.6, -1.27, 33.39], [-0.09, -3.49, 32.65], [-0.88, -2.12, 43.69], [-1.57, -4.34, 42.99], [-2.36, -2.98, 42.01], [-0.09, -3.49, 41.27], [-2.36, -2.98, 39.45], [-3.05, -5.2, 38.72], [-0.88, -2.12, 37.69], [-1.57, -4.34, 36.97], [-0.88, -2.12, 35.11], [-1.57, -4.34, 34.35], [-2.36, -2.98, 33.4], [-3.05, -5.2, 32.65]], "largest_force_eV_per_A": 0.043}, "notes_on_the_results": {"warnings": ["Alone, the slab of RbLuS₂ has states deep in its gap, as a face that isn't fully reconstructed does. Its bare levels, the dipole and the work may therefore be far from a real surface's, and so may the line-up where the crystals hardly bond.", "The Fermi level has reached r²SCAN's own valence band, whose carriers hold it back, so the barriers are less sure. The edges are read just behind the relaxed atoms."]}, "run_times": ["structure search with the learned potential PET-MAD and D3 (216 atoms): 244 s on 16 vCPUs (Intel Xeon).", "r²SCAN+rVV10 potentials and edges of a bulk crystal in our DFT code (4 atoms): 9 s on 16 vCPUs (AMD EPYC).", "HSE06 band edges of a bulk crystal in our DFT code (4 atoms): 22 s on 16 vCPUs (AMD EPYC).", "r²SCAN+rVV10 relaxation of a slab in our DFT code, 3 runs (96 to 216 atoms): 429 to 7,896 s each on 16 vCPUs (Intel Xeon).", "r²SCAN+rVV10 single point of a slab in our DFT code (216 atoms): 4,321 s on 60 vCPUs (Intel Xeon).", "r²SCAN+rVV10 single point of a slab in our DFT code, 2 runs (96 to 120 atoms): 381 to 531 s each on 16 vCPUs (Intel Xeon)."]}